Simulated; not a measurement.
{"material": "Pnma LaCrO₃(100) on P4/nmm TmOI(001)", "family": "junctions of semiconductors and insulators", "design": {"substrate": "TmOI", "film": "LaCrO3", "fit": 1}, "method": "One abrupt interface between two stoichiometric slabs in vacuum, at 0 K, with the film strained to the substrate. Indices are on the axes of each space group's standard setting. Each crystal was relaxed beforehand in r²SCAN+rVV10 in VASP. The learned potential PET-MAD ranked its faces and endings, and with D3 chose the arrangement, and but for magnetic metals and some other magnets set the film's thinning and inner displacements and each slab's far face, which DFT holds as they are. r²SCAN+rVV10 in our DFT code (PAW, 480 eV, dipole correction) relaxed up to 6 Å on each side of the interface, and the same atoms of each slab alone, for up to three pairs of endings. The values are those of the pair with the highest work of separation less the cost of its two cuts, which is the potential's less what the bare slabs gain in DFT. Band edges are those of the unstrained bulk crystals in HSE06, plus any spin–orbit shift from r²SCAN in VASP, lined up by the atoms' potentials in each slab's middle, and followed to the interface along any field there.", "check_against_measurements": {"summary": "The valence offsets were compared with published measurements on 103 pairs, whatever face was measured, and the conduction offsets on 40, many of them derived from measured gaps. They were 0.91 and 0.93 eV off (root mean square). Half of the valence offsets were within 0.38 eV, but 19 missed by over 1 eV, and the worst by 3.9 eV. Sorted afterwards, those with a face that is said to be made neutral by a partly filled plane, or with a warning of a field, did no better than predicting no change, and those with a gap of over 6 eV were about 1.2 eV off. The work and the dipole are unchecked. About a fifth of the library was added after this comparison: most of its magnets, ordered alloys and semimetals, every crystal of over 24 atoms, and those with Pr, Nd or a noble gas.", "properties": {"valence offset": {"bar": "missed, with a mean error in a change of 0.92 eV, against a bar of 0.35 and 1.76 for predicting no change", "least_change_taken_as_resolved": "0.95 eV"}, "conduction offset": {"bar": "missed, with a mean error in a change of 0.70 eV, against a bar of 0.35 and 1.42 for predicting no change", "least_change_taken_as_resolved": "0.95 eV"}}}, "known_limit": "Where our DFT code holds a lanthanide's 4f shell in the core, it uses pslibrary's PAW files with an added f projector. That projector was set by agreement with VASP, so a repeat in VASP isn't wholly independent.", "warnings": ["HSE06 can miss a magnet's gap by over 1 eV. It makes those of iron(III)'s and chromium(III)'s oxides too wide, and those of manganese(II)'s compounds too narrow.", "The 4f electrons of Tm are held in the core, as for a trivalent atom, by pslibrary's PAW files with an added f projector that was set by agreement with VASP.", "Nothing tests how far the two crystals would react in time, or whether this interface could be grown. Other faces, endings or oxygen contents can give very different values."], "caution": "Some of these results are doubtful; see the notes after them.", "substrate": {"formula": "TmOI", "space_group": "P4/nmm", "lattice_lengths_A": [3.853, 3.853, 9.14], "face": "(001)", "cells_in_the_ending": 1, "outer_planes_before_relaxing": "I, Tm at 1.9 Å, O₂ at 3.0 Å", "on_the_relaxed_bare_face": "each element's outermost atom lies at a depth of 0.0 Å for I, 1.9 Å for Tm and 3.0 Å for O", "hse06_gap_eV": 4.01, "r2scan_rvv10_gap_without_spin_orbit_coupling_eV": 3.72, "spin_orbit_coupling_included": true, "bare_ionisation_energy_eV": 6.48, "bare_electron_affinity_eV": 2.47}, "film": {"formula": "LaCrO3", "space_group": "Pnma", "lattice_lengths_A": [5.47, 7.74, 5.513], "face": "(100)", "cells_in_the_ending": 1, "outer_planes_before_relaxing": "O₂, La₂Cr₂O₂ at 1.2 Å, O₄ at 2.6 Å (the cut goes through a plane of O₄, and leaves it partly filled, with O₂)", "on_the_relaxed_bare_face": "each element's outermost atom lies at a depth of 0.0 Å for O, 0.9 Å for La and 1.0 Å for Cr", "space_group_note": "The group is that without the spins. The cell was relaxed in a magnetic order of lower symmetry.", "note": "The lattice lengths are the unstrained crystal's, and the bare levels the strained film's.", "hse06_gap_eV": 4.41, "r2scan_rvv10_gap_without_spin_orbit_coupling_eV": 2.45, "spin_orbit_coupling_included": false, "bare_ionisation_energy_eV": 6.25, "bare_electron_affinity_eV": 1.84}, "fit": "2 cells of LaCrO₃(100) on 6 of TmOI(001), with [010] along [100], in 89.1 Å² and 212 atoms; the film is strained by +4.8% and −0.4% in the plane and −1.3% along its normal", "values": {"valence_offset_eV": 0.49, "conduction_offset_eV": 0.88, "work_of_separation_J_per_m2": 0.35, "shortest_distance_across_A": 3.39, "interface_dipole_eV": 0.25, "alignment": "staggered (type II), with the lower conduction edge in TmOI and the higher valence edge in LaCrO₃"}, "standard_errors": {"work_of_separation_J_per_m2": 0.01, "valence_offset_eV": 0.05, "conduction_offset_eV": 0.05, "interface_dipole_eV": 0.01, "shortest_distance_across_A": 0.01}, "definitions": {"valence_offset_eV": "The film's valence edge less the substrate's.", "conduction_offset_eV": "The film's conduction edge less the substrate's.", "work_of_separation_J_per_m2": "The energy to part the interface into two relaxed slabs, with the film still strained.", "shortest_distance_across_A": "The shortest distance between an atom of the substrate and one of the film.", "interface_dipole_eV": "How far joining raises the film's levels against the substrate's, from where a common vacuum level puts them.", "standard_errors": "Rough allowances for tied endings, a field in a slab, charge in r²SCAN's bands or a semimetal's gap on the k-mesh. They aren't statistical, and leave out the method's own error."}, "search": ["the learned potential PET-MAD, with D3's dispersion, relaxed 32 placings of 2 pairs of endings, and has a work of separation of 0.37 J/m² for this one", "TmOI ends, before relaxing and in one cell of its face, in I, Tm at 1.9 Å, O₂ at 3.0 Å", "LaCrO₃ ends, before relaxing and in one cell of its face, in O₂, La₂Cr₂O₂ at 1.2 Å, O₄ at 2.6 Å (the cut goes through a plane of O₄, and leaves it partly filled, with O₂)", "the potential has no spin, and was given Y in place of Tm and Ga in place of Cr"], "other_endings": ["in the same DFT with LaCrO₃ ending in O₂, La₂Cr₂O₂ at 1.5 Å, O₄ at 2.9 Å (the cut goes through a plane of O₄, and leaves it partly filled, with O₂), which ranks 0.05 J/m² behind: valence offset +0.39 eV, conduction offset +0.79 eV, dipole +0.23 eV and work of separation 0.33 J/m², with a bare ionisation energy of 6.32 eV for LaCrO₃ and O–I nearest across (its joined cell's furthest atom, of O, moved 0.83 Å; less sure, for states deep in a bare slab's gap)", "another pair of endings ties with the first, in this ranking or in the potential's alone, so its values could have come first"], "bonding": "shortest distance across 3.39 Å (O–I, the film's atom first); contacts within 1.17 times their covalent radii and 0.7 Å of both atoms' shortest: La–I 3.4 per nm² at 3.58–3.92 Å", "magnetism": ["bulk LaCrO₃ is antiferromagnetic, with 2.7 µB on Cr, which came lowest from 4 collinear starts in VASP's r²SCAN before it was relaxed, by 28 meV for each magnetic atom; longer and non-collinear orders weren't tried, and the real crystal's may differ", "in our DFT code's spheres, which differ from VASP's, its magnetic atoms nearest the interface have 2.2 µB on Cr, against 2.2 µB on Cr at the bare face; inside the slab they have 2.3 µB on Cr", "LaCrO₃'s cells are counted as magnetic ones, and its slab's moments needn't cancel", "LaCrO₃'s edges leave out spin–orbit coupling", "with spins started as in the bulk, the joined cell has 0.0 µB, and its parts 0.0"], "moments_of_the_structures_atoms_bohr_magnetons": [0.0, -0.0, 0.0, 0.0, -0.0, 0.0, -0.0, -0.0, 0.0, 0.0, -0.0, -0.0, 0.0, -0.0, 0.0, 0.0, -0.0, 0.0, 0.0, -0.0, -0.0, 0.0, 0.0, -0.0, 0.0, -0.0, 0.0, 0.0, -0.0, 0.0, 0.0, -0.0, 0.0, 0.0, 0.0, -0.0, -0.0, -0.0, 0.0, 0.0, -0.0, -0.0, 0.0, -0.0, 0.0, -0.0, 0.0, 0.0, -0.0, -0.0, 0.0, 0.0, -0.0, -0.0, -0.0, -0.0, 0.0, -0.0, -0.0, 0.0, -0.0, -0.0, 0.0, 0.0, -0.0, -0.0, -0.0, -0.0, 0.0, -0.0, -0.0, 0.0, -0.03, 0.03, -0.0, 0.0, 2.27, -2.26, 0.0, -0.0, -0.0, 0.0, -0.0, 0.0, 0.0, 0.0, -2.33, 2.32, 0.0, 0.0, 0.0, -0.0, -0.0, 0.0, 0.0, 0.0, 2.33, -2.34, 0.0, 0.0, -0.0, -0.0, -0.0, -0.0, 0.0, 0.0, -2.34, 2.33, 0.0, 0.0, -0.0, -0.0, 0.0, -0.0, 0.0, 0.0, 2.32, -2.34, 0.0, 0.0, -0.0, 0.0, 0.0, -0.0, 0.0, -0.0, -2.32, 2.32, -0.0, 0.0, -0.0, 0.0, 0.0, -0.0, 0.0, -0.0, 2.23, -2.23, -0.0, 0.0, -0.03, 0.03, -0.03, 0.03, -0.0, 0.0, 2.27, -2.26, 0.0, -0.0, -0.0, 0.0, -0.0, 0.0, 0.0, 0.0, -2.33, 2.32, 0.0, 0.0, 0.0, -0.0, -0.0, 0.0, 0.0, 0.0, 2.33, -2.34, 0.0, 0.0, -0.0, -0.0, -0.0, -0.0, 0.0, 0.0, -2.34, 2.33, 0.0, 0.0, -0.0, -0.0, 0.0, -0.0, 0.0, 0.0, 2.32, -2.34, 0.0, 0.0, -0.0, 0.0, 0.0, -0.0, 0.0, 0.0, -2.32, 2.32, 0.0, -0.0, -0.0, 0.0, 0.0, -0.0, -0.0, -0.0, 2.24, -2.24, 0.0, -0.0, -0.03, 0.03], "structure": {"cell_A": [[7.705, 0.0, 0.0], [0.0, 11.558, 0.0], [0.0, 0.0, 50.4]], "symbols": "I Tm O O Tm I I Tm O O Tm I I Tm O O Tm I I Tm O O Tm I I Tm O O Tm I I Tm O O Tm I I Tm O O Tm I I Tm O O Tm I I Tm O O Tm I I Tm O O Tm I I Tm O O Tm I I Tm O O Tm I O O La O Cr Cr O La O O O O La O Cr Cr O La O O O O La O Cr Cr O La O O O O La O Cr Cr O La O O O O La O Cr Cr O La O O O O La O Cr Cr O La O O O O La O Cr Cr O La O O O O La O Cr Cr O La O O O O La O Cr Cr O La O O O O La O Cr Cr O La O O O O La O Cr Cr O La O O O O La O Cr Cr O La O O O O La O Cr Cr O La O O O O La O Cr Cr O La O O", "substrate_atoms": 72, "positions_from_the_learned_potential_A": [[1.93, 11.56, 7.14], [0.0, 1.92, 9.06], [0.0, 11.56, 10.18], [1.93, 1.92, 10.18], [1.93, 0.0, 11.29], [0.0, 1.93, 13.18], [1.93, 0.0, 16.42], [0.0, 1.93, 18.31], [0.0, 11.56, 19.42], [1.93, 1.93, 19.41], [1.94, 0.02, 20.52], [0.01, 1.9, 22.44], [1.93, 3.85, 7.14], [0.0, 5.78, 9.06], [0.0, 3.85, 10.18], [1.93, 5.78, 10.18], [1.93, 3.85, 11.29], [0.0, 5.78, 13.18], [1.93, 3.85, 16.42], [0.0, 5.78, 18.36], [0.0, 3.85, 19.46], [1.93, 5.78, 19.48], [1.94, 3.83, 20.56], [0.01, 5.75, 22.58], [1.93, 7.7, 7.14], [0.0, 9.63, 9.06], [0.0, 7.7, 10.18], [1.93, 9.63, 10.18], [1.93, 7.71, 11.29], [0.0, 9.63, 13.18], [1.93, 7.71, 16.42], [7.7, 9.63, 18.33], [0.0, 7.7, 19.49], [1.93, 9.62, 19.44], [1.94, 7.71, 20.57], [7.7, 9.66, 22.44], [5.78, 11.56, 7.14], [3.85, 1.92, 9.06], [3.85, 11.56, 10.18], [5.78, 1.92, 10.18], [5.78, 0.0, 11.29], [3.85, 1.93, 13.18], [5.78, 0.0, 16.42], [3.85, 1.93, 18.3], [3.85, 11.56, 19.4], [5.78, 1.93, 19.41], [5.77, 0.01, 20.52], [3.86, 1.89, 22.4], [5.78, 3.85, 7.14], [3.85, 5.78, 9.06], [3.85, 3.85, 10.18], [5.78, 5.78, 10.18], [5.78, 3.85, 11.29], [3.85, 5.78, 13.18], [5.78, 3.85, 16.42], [3.85, 5.78, 18.35], [3.85, 3.85, 19.44], [5.78, 5.78, 19.48], [5.77, 3.83, 20.56], [3.87, 5.74, 22.54], [5.78, 7.7, 7.14], [3.85, 9.63, 9.06], [3.85, 7.7, 10.18], [5.78, 9.63, 10.18], [5.78, 7.71, 11.29], [3.85, 9.63, 13.18], [5.78, 7.71, 16.42], [3.85, 9.62, 18.32], [3.85, 7.7, 19.46], [5.78, 9.62, 19.44], [5.77, 7.71, 20.57], [3.84, 9.66, 22.43], [5.85, 10.78, 43.25], [1.8, 10.78, 43.26], [3.82, 9.92, 42.35], [7.68, 7.27, 42.44], [1.81, 6.62, 42.25], [5.85, 6.62, 42.25], [3.82, 0.8, 42.2], [7.68, 9.72, 42.22], [5.52, 8.41, 41.18], [2.13, 8.41, 41.18], [6.06, 11.36, 40.67], [1.6, 11.36, 40.67], [3.83, 6.93, 39.72], [7.68, 9.31, 39.58], [1.89, 9.73, 39.58], [5.77, 9.74, 39.58], [3.83, 10.13, 39.62], [7.68, 1.08, 39.43], [5.46, 8.18, 38.34], [2.2, 8.18, 38.34], [6.04, 11.05, 38.08], [1.61, 11.04, 38.08], [3.83, 9.72, 36.93], [7.69, 7.25, 36.89], [1.9, 6.84, 36.85], [5.75, 6.84, 36.85], [3.82, 0.64, 36.81], [7.68, 9.73, 36.77], [5.47, 8.4, 35.62], [2.2, 8.41, 35.62], [6.05, 11.3, 35.38], [1.61, 11.29, 35.38], [3.82, 6.85, 34.23], [7.67, 9.3, 34.19], [1.9, 9.73, 34.15], [5.75, 9.73, 34.15], [3.84, 10.14, 34.11], [7.68, 1.05, 34.07], [5.46, 8.15, 32.92], [2.19, 8.16, 32.92], [6.04, 11.05, 32.68], [1.61, 11.04, 32.68], [3.83, 9.72, 31.53], [7.69, 7.25, 31.49], [1.9, 6.84, 31.45], [5.75, 6.84, 31.45], [3.82, 0.64, 31.41], [7.68, 9.73, 31.37], [5.46, 8.43, 30.31], [2.17, 8.48, 30.28], [6.03, 11.31, 29.9], [1.63, 11.31, 29.96], [3.81, 6.79, 28.88], [7.62, 9.34, 28.75], [1.89, 9.72, 28.73], [5.72, 9.64, 28.83], [3.87, 10.14, 28.67], [0.03, 0.95, 28.47], [5.47, 8.08, 27.7], [2.13, 8.03, 27.73], [5.99, 11.17, 26.81], [1.62, 10.88, 27.22], [3.81, 9.79, 26.08], [7.67, 7.11, 26.13], [1.97, 7.05, 26.11], [5.68, 7.07, 26.1], [3.7, 0.68, 25.8], [7.69, 9.56, 25.9], [5.62, 8.63, 25.07], [2.02, 8.63, 25.08], [5.85, 5.0, 43.25], [1.8, 5.0, 43.26], [3.82, 4.14, 42.35], [7.68, 1.49, 42.44], [1.81, 0.84, 42.25], [5.85, 0.85, 42.25], [3.82, 6.58, 42.2], [7.68, 3.94, 42.22], [5.52, 2.63, 41.18], [2.13, 2.63, 41.18], [6.06, 5.58, 40.67], [1.6, 5.58, 40.67], [3.83, 1.15, 39.72], [7.68, 3.53, 39.58], [1.89, 3.95, 39.58], [5.77, 3.96, 39.58], [3.83, 4.35, 39.62], [7.68, 6.86, 39.43], [5.46, 2.4, 38.34], [2.2, 2.4, 38.34], [6.04, 5.27, 38.08], [1.61, 5.26, 38.08], [3.83, 3.94, 36.93], [7.69, 1.47, 36.89], [1.9, 1.06, 36.85], [5.75, 1.06, 36.85], [3.82, 6.41, 36.81], [7.68, 3.96, 36.77], [5.47, 2.62, 35.62], [2.2, 2.63, 35.62], [6.05, 5.52, 35.38], [1.61, 5.51, 35.38], [3.82, 1.07, 34.23], [7.67, 3.53, 34.19], [1.9, 3.95, 34.15], [5.75, 3.95, 34.15], [3.84, 4.36, 34.11], [7.68, 6.83, 34.07], [5.46, 2.37, 32.92], [2.19, 2.38, 32.92], [6.04, 5.27, 32.68], [1.61, 5.26, 32.68], [3.83, 3.94, 31.53], [7.69, 1.47, 31.49], [1.9, 1.06, 31.45], [5.75, 1.06, 31.45], [3.82, 6.41, 31.41], [7.68, 3.96, 31.37], [5.47, 2.68, 30.27], [2.19, 2.67, 30.25], [6.05, 5.51, 29.96], [1.62, 5.51, 29.95], [3.83, 1.04, 28.88], [7.69, 3.55, 28.69], [1.91, 3.94, 28.71], [5.76, 3.91, 28.72], [3.85, 4.37, 28.71], [7.68, 6.76, 28.59], [5.48, 2.28, 27.65], [2.27, 2.36, 27.61], [6.01, 5.26, 27.1], [1.66, 5.27, 27.13], [3.86, 4.09, 26.1], [0.17, 1.44, 26.06], [2.04, 1.53, 25.9], [5.6, 1.3, 26.01], [3.83, 6.47, 26.02], [7.68, 3.88, 25.83], [5.66, 2.88, 25.04], [2.07, 3.16, 24.97]], "relaxed_positions_A": [[1.93, 11.56, 7.14], [0.0, 1.92, 9.06], [0.0, 11.56, 10.18], [1.93, 1.92, 10.18], [1.93, 0.0, 11.29], [0.0, 1.93, 13.18], [1.93, 0.0, 16.42], [-0.0, 1.93, 18.3], [-0.0, 11.56, 19.34], [1.93, 1.93, 19.34], [1.94, 0.01, 20.4], [-0.0, 1.89, 22.28], [1.93, 3.85, 7.14], [0.0, 5.78, 9.06], [0.0, 3.85, 10.18], [1.93, 5.78, 10.18], [1.93, 3.85, 11.29], [0.0, 5.78, 13.18], [1.93, 3.85, 16.42], [-0.0, 5.78, 18.34], [-0.0, 3.85, 19.39], [1.93, 5.78, 19.4], [1.93, 3.83, 20.44], [0.01, 5.76, 22.42], [1.93, 7.7, 7.14], [0.0, 9.63, 9.06], [0.0, 7.7, 10.18], [1.93, 9.63, 10.18], [1.93, 7.71, 11.29], [0.0, 9.63, 13.18], [1.93, 7.71, 16.42], [7.7, 9.62, 18.31], [-0.0, 7.7, 19.41], [1.93, 9.62, 19.36], [1.94, 7.71, 20.44], [7.7, 9.65, 22.28], [5.78, 11.56, 7.14], [3.85, 1.92, 9.06], [3.85, 11.56, 10.18], [5.78, 1.92, 10.18], [5.78, 0.0, 11.29], [3.85, 1.93, 13.18], [5.78, 0.0, 16.42], [3.85, 1.93, 18.29], [3.85, 11.56, 19.32], [5.78, 1.93, 19.34], [5.77, 0.01, 20.4], [3.85, 1.9, 22.26], [5.78, 3.85, 7.14], [3.85, 5.78, 9.06], [3.85, 3.85, 10.18], [5.78, 5.78, 10.18], [5.78, 3.85, 11.29], [3.85, 5.78, 13.18], [5.78, 3.85, 16.42], [3.85, 5.78, 18.33], [3.85, 3.85, 19.37], [5.78, 5.78, 19.4], [5.77, 3.83, 20.44], [3.86, 5.77, 22.36], [5.78, 7.7, 7.14], [3.85, 9.63, 9.06], [3.85, 7.7, 10.18], [5.78, 9.63, 10.18], [5.78, 7.71, 11.29], [3.85, 9.63, 13.18], [5.78, 7.71, 16.42], [3.85, 9.62, 18.3], [3.85, 7.7, 19.38], [5.78, 9.62, 19.36], [5.77, 7.71, 20.44], [3.85, 9.67, 22.27], [5.85, 10.79, 43.07], [1.81, 10.79, 43.08], [3.83, 9.93, 42.18], [7.69, 7.28, 42.26], [1.82, 6.63, 42.08], [5.85, 6.64, 42.07], [3.83, 0.81, 42.02], [7.69, 9.73, 42.04], [5.53, 8.42, 41.0], [2.14, 8.42, 41.0], [6.07, 11.37, 40.49], [1.61, 11.37, 40.49], [3.83, 6.94, 39.55], [7.69, 9.32, 39.4], [1.9, 9.74, 39.41], [5.77, 9.75, 39.41], [3.84, 10.14, 39.45], [7.69, 1.09, 39.25], [5.46, 8.19, 38.16], [2.21, 8.19, 38.16], [6.05, 11.06, 37.9], [1.62, 11.05, 37.9], [3.84, 9.73, 36.75], [7.7, 7.26, 36.71], [1.91, 6.85, 36.67], [5.76, 6.85, 36.67], [3.83, 0.65, 36.63], [7.68, 9.75, 36.59], [5.47, 8.41, 35.44], [2.21, 8.42, 35.44], [6.06, 11.31, 35.21], [1.62, 11.3, 35.2], [3.83, 6.86, 34.05], [7.68, 9.32, 34.01], [1.91, 9.74, 33.97], [5.76, 9.74, 33.97], [3.84, 10.15, 33.93], [7.69, 1.06, 33.9], [5.47, 8.16, 32.74], [2.2, 8.17, 32.74], [6.05, 11.06, 32.5], [1.62, 11.05, 32.5], [3.84, 9.73, 31.35], [7.7, 7.26, 31.31], [1.91, 6.85, 31.27], [5.76, 6.85, 31.27], [3.83, 0.65, 31.23], [7.68, 9.75, 31.2], [5.5, 8.46, 30.1], [2.17, 8.45, 30.09], [6.04, 11.31, 29.79], [1.63, 11.31, 29.79], [3.83, 6.8, 28.7], [7.69, 9.34, 28.57], [1.91, 9.74, 28.58], [5.76, 9.74, 28.58], [3.83, 10.12, 28.56], [-0.02, 1.02, 28.47], [5.51, 8.08, 27.52], [2.16, 8.08, 27.52], [5.99, 11.04, 27.01], [1.68, 11.05, 27.01], [3.84, 9.78, 25.99], [7.69, 7.18, 26.02], [1.96, 7.06, 25.96], [5.71, 7.06, 25.96], [3.84, 0.76, 25.8], [7.69, 9.57, 25.86], [5.64, 8.68, 24.97], [2.03, 8.68, 24.97], [5.85, 5.01, 43.07], [1.81, 5.01, 43.08], [3.83, 4.15, 42.18], [7.69, 1.5, 42.26], [1.82, 0.85, 42.08], [5.85, 0.86, 42.07], [3.83, 6.59, 42.02], [7.69, 3.95, 42.04], [5.53, 2.64, 41.0], [2.14, 2.64, 41.0], [6.07, 5.59, 40.49], [1.61, 5.59, 40.49], [3.83, 1.16, 39.55], [7.69, 3.54, 39.4], [1.9, 3.96, 39.41], [5.77, 3.97, 39.41], [3.84, 4.36, 39.45], [7.69, 6.87, 39.25], [5.46, 2.41, 38.16], [2.21, 2.41, 38.16], [6.05, 5.28, 37.9], [1.62, 5.27, 37.9], [3.84, 3.95, 36.75], [7.7, 1.49, 36.71], [1.91, 1.07, 36.67], [5.76, 1.07, 36.67], [3.83, 6.43, 36.63], [7.68, 3.97, 36.59], [5.47, 2.63, 35.44], [2.21, 2.65, 35.44], [6.06, 5.53, 35.21], [1.62, 5.52, 35.2], [3.83, 1.08, 34.05], [7.68, 3.54, 34.01], [1.91, 3.96, 33.97], [5.76, 3.96, 33.97], [3.84, 4.37, 33.93], [7.69, 6.84, 33.9], [5.47, 2.38, 32.74], [2.2, 2.39, 32.74], [6.05, 5.28, 32.5], [1.62, 5.27, 32.5], [3.84, 3.95, 31.35], [7.7, 1.49, 31.31], [1.91, 1.07, 31.27], [5.76, 1.07, 31.27], [3.83, 6.43, 31.23], [7.68, 3.97, 31.2], [5.5, 2.67, 30.09], [2.18, 2.66, 30.09], [6.05, 5.52, 29.8], [1.62, 5.52, 29.8], [3.83, 1.01, 28.72], [7.69, 3.54, 28.56], [1.91, 3.96, 28.58], [5.76, 3.96, 28.58], [3.84, 4.35, 28.59], [7.69, 6.8, 28.49], [5.47, 2.31, 27.5], [2.2, 2.31, 27.5], [5.99, 5.26, 27.04], [1.68, 5.26, 27.04], [3.84, 4.01, 26.01], [-0.02, 1.44, 26.02], [1.97, 1.31, 25.94], [5.7, 1.31, 25.94], [3.84, 6.54, 25.9], [7.69, 3.84, 25.83], [5.65, 2.96, 24.97], [2.03, 2.95, 24.97]], "largest_force_eV_per_A": 0.056}, "notes_on_the_results": {"warnings": ["In the slab of TmOI, the elements' potentials have shifted from the bulk's by amounts that differ by 0.31 eV, and their mean places its edges.", "LaCrO₃'s bare levels, and so the dipole, are those of its partly filled plane, and may be far from a real surface's. So may the line-up, where the crystals hardly bond."]}, "run_times": ["structure search with the learned potential PET-MAD and D3 (212 atoms): 337 s on 16 vCPUs (Intel Xeon).", "r²SCAN+rVV10 potentials and edges of a bulk crystal in our DFT code, 2 runs (6 to 20 atoms): 6 to 41 s each on 16 vCPUs (AMD EPYC, Intel Xeon).", "HSE06 band edges of a bulk crystal in our DFT code (6 atoms): 29 s on 16 vCPUs (AMD EPYC).", "HSE06 band edges of a bulk crystal in our DFT code (20 atoms): 23 s on 16 vCPUs (AMD EPYC).", "r²SCAN+rVV10 relaxation of a slab in our DFT code, 7 runs (72 to 212 atoms): 103 to 4,184 s each on 16 vCPUs (Intel Xeon).", "r²SCAN+rVV10 single point of a slab in our DFT code, 2 runs (212 atoms): 486 to 669 s each on 60 vCPUs (Intel Xeon).", "r²SCAN+rVV10 single point of a slab in our DFT code, 3 runs (72 to 140 atoms): 27 to 577 s each on 16 vCPUs (Intel Xeon)."]}